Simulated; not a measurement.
{"reaction": "NbF5 + AlCl3 → NbClF4 + AlCl2F", "what": "Exchange of ligands in the gas: F on Nb changes places with Cl on the Al of AlCl3.", "about": "One reaction of two uncharged molecules in the gas. The first is a precursor for atomic layer or chemical vapour deposition, a fragment of one or the product of its earlier exchanges, and the other a co-reactant, etchant, by-product or radical that it may meet. Such reactions run where doses overlap, and are only analogues of those on a surface. The reaction was listed by rule, so the same pair may react faster in another way, and its molecules may never have been made. Each is taken as a monomer, though some, such as BH3 and many of Al's, dimerise. Formulas show which atoms are joined, and no multiple bonds.", "method": {"program": "PySCF 2.15.1, in Gaussian basis sets with density fitting. Elements beyond Kr have scalar-relativistic core potentials, and lighter ones no relativity.", "search": "The learned potential OrbMol-v2 searched each molecule's shapes, conformers and spins. It sought the path from random guesses with the bonds half made, and by drawing the free molecules together, and followed each saddle down on both sides. Isomers of one complex are taken to interconvert freely.", "structures": "The lowest few forms of each molecule and the lowest path's saddles were relaxed in ωB97X-D3(BJ), in def2-TZVP with def2-SVP on C and H. So were that path's intermediates, and the reactants' complex and the deepest one where the potential binds them by over 34 kJ/mol, in one whole spin. That functional also gave the harmonic vibrations (by finite differences), the dipoles, the Mayer bond orders and the Hirshfeld charges, whose free atoms are spherical, spin-restricted Hartree–Fock ones.", "energies": "Single points on those structures in def2-TZVPD, with no counterpoise correction. ωB97M-V is the main method, and each molecule has the spin that is lowest in it. Open shells are unrestricted, and so is a singlet saddle, pair's complex or molecule with a partly filled d shell, where ωB97X-D3(BJ) finds that lower. Those states were tested for stability only in that functional, from which the others start. The d⁰ molecules of Cr, Ru and Os were tested too, unless a doubt says otherwise, but are taken as open shells only where all four functionals prefer that by 8 kJ/mol or more, since exact exchange favours it. Other singlet molecules are restricted and untested. r²SCAN has no exact exchange, and usually puts barriers too low. Spin–orbit coupling is left out, but for the levels of free O, OH and halogen atoms, which are from separate first-order PBE0 runs in our DFT code.", "CCSD(T)": "On restricted Hartree–Fock orbitals with a frozen core, in def2-TZVPP, plus MP2's change on going to def2-QZVPP. It isn't extrapolated to a complete basis. Transition metals' outer s and p shells, and the d shells of Ga to Br and In to I, are correlated in these valence bases with no counterpoise correction, which overbinds their saddles and complexes (by up to 26 kJ/mol, or 39%, in a few tests in MP2).", "thermal_terms": "Ideal gases at 1 bar, of rigid rotors with unscaled harmonic vibrations, each in one conformer. The entropy of modes under about 100 cm⁻¹ is damped by Grimme's formula. All the methods share these terms.", "rates": "Transition-state theory from the free reactants over each saddle, with Eckart's tunnelling. That is in series with their meeting, as hard spheres 5 Å across, and with the products' parting, by detailed balance with such a meeting (or for a single product, with its falling apart at kT/h). They're forward rates, in the limit of high pressure, with any complex in a steady state. An error of 10 kJ/mol changes one eightfold at 300 °C. The shared entropies' error can be tenfold too, and isn't in the spread."}, "known_errors": ["Against measurements on small molecules, ωB97M-V missed three of our five marks. Its reaction enthalpies are off by 7 kJ/mol on average (8%) in 27 cases with no transition metal, which passed, and by 20 (24%) in 14 with one, which missed. Its 16 rates of abstraction are off threefold on average, which passed. Its 12 other rates are off twentyfold, and their changes between like cases by 106%, which missed. The worst are its only two of transition metals: Ti(NMe2)4 with NH3 is ten million times too slow, for no known reason, and Fe(CO)4 with H2, which changes spin, 20,000 times too fast. Its 20 activation energies are off by 7 kJ/mol (42%), which missed. In that order CCSD(T), which lacks that Ti case, is off by 6%, 16%, elevenfold, eightfold and 21%. Four more cases have no calculated rate. Nearly all the rates are of silanes and germanes, and none is of Mo, W, Ru, Rh or Ir, nor of an exchange between centres, a silylation, an addition to an oxo or a transfer of O.", "In 47 random cases with a rate, most of them small, a separate search from other random starts gave one over ten times higher in 1 (2%), by 300,000 times, and over ten times lower in 2.", "DFT refines only the potential's lowest saddle for a stage, unless that fails. "], "molecules": {"NbF5": {"spin": "singlet", "reacting_bonds": ["Nb–F 1.87 Å, order 0.93"], "charges_e": ["Nb +1.16"], "dipole_D": 0.01, "symmetry_number": 6}, "AlCl3": {"spin": "singlet", "reacting_bonds": ["Al–Cl 2.07 Å, order 1.27"], "charges_e": ["Al +0.54"], "dipole_D": 0.0, "symmetry_number": 6}, "NbClF4": {"spin": "singlet", "reacting_bonds": ["Nb–Cl 2.25 Å, order 1.12"], "charges_e": ["Nb +1.06"], "dipole_D": 0.76, "symmetry_number": 2}, "AlCl2F": {"spin": "singlet", "reacting_bonds": ["Al–F 1.64 Å, order 1.15"], "charges_e": ["Al +0.64"], "dipole_D": 0.42, "symmetry_number": 2}}, "reaction_enthalpy_at_298_K_kJ_mol": {"ωB97M-V": 7.5, "PW6B95-D3(BJ)": 2.0, "PBE0-D3(BJ)": 5.6, "r²SCAN-D4": 4.2, "CCSD(T)": 0.2, "range": "7.3 kJ/mol, of values near zero", "signs": "too near zero to tell"}, "of_which_zero_point_kJ_mol": 0.2, "reaction_entropy_at_298_K_J_mol_K": 16.6, "ωB97M-V_reaction_free_energy_at_1_bar_kJ_mol": {"100 °C": 1.3, "200 °C": -0.3, "300 °C": -1.8, "400 °C": -3.4}, "paths": [{"whole_spin": "singlet", "tries": 64, "path": "The lowest found. A lower one may exist.", "stages": [{"no_barrier": "On the potential the free reactants can fall together into an intermediate with both the old and the new bonds with no barrier. ωB97X-D3(BJ) single points at 23 places on that approach, from +0 to -146 kJ/mol over those molecules in their lowest spins, show none over 4 kJ/mol, though one between two of them wouldn't show, and that functional and basis tend to bind more than ωB97M-V does."}, {"no_barrier": "On the potential the free products can fall together into an intermediate with both the old and the new bonds with no barrier. ωB97X-D3(BJ) single points at 23 places on that approach, from +1 to -149 kJ/mol over those molecules in their lowest spins, show none over 4 kJ/mol, though one between two of them wouldn't show, and that functional and basis tend to bind more than ωB97M-V does."}], "lowest_complexes_found": [{"what": "the products' complex", "enthalpy_over_the_free_reactants_at_298_K_kJ_mol": {"ωB97M-V": -135.0, "PW6B95-D3(BJ)": -138.0, "PBE0-D3(BJ)": -127.3, "r²SCAN-D4": -139.8, "range": "12.5 kJ/mol, 9% of their mean size", "signs": "agree"}, "entropy_at_298_K_J_mol_K": -169.0, "parting": ["Nb–F 2.14 Å, order 0.33", "Al–Cl 4.80 Å, order 0.00"], "forming": ["Nb–Cl 2.24 Å, order 1.21", "Al–F 1.78 Å, order 0.66"], "other_bonds_between_the_two": ["F–Al 1.79 Å, order 0.64"], "charge_on_the_first_reactants_atoms_e": 0.01}, {"what": "an intermediate with both the old and the new bonds", "enthalpy_over_the_free_reactants_at_298_K_kJ_mol": {"ωB97M-V": -119.8, "PW6B95-D3(BJ)": -118.1, "PBE0-D3(BJ)": -112.4, "r²SCAN-D4": -119.2, "range": "7.4 kJ/mol, 6% of their mean size", "signs": "agree"}, "entropy_at_298_K_J_mol_K": -163.9, "parting": ["Nb–F 2.10 Å, order 0.36", "Al–Cl 2.24 Å, order 0.69"], "forming": ["Nb–Cl 2.57 Å, order 0.59", "Al–F 1.78 Å, order 0.64"], "charge_on_the_first_reactants_atoms_e": 0.06}]}], "rates": {"no_saddle": "The methods enter only by the reaction's free energy, so their agreement says nothing of the rate's error.", "°C": [100, 200, 300, 400], "log10_rate_constant_cm3_per_molecule_and_s": {"ωB97M-V": [-10.0, -9.8, -9.7, -9.7], "PW6B95-D3(BJ)": [-9.7, -9.6, -9.6, -9.6], "PBE0-D3(BJ)": [-9.9, -9.7, -9.7, -9.6], "r²SCAN-D4": [-9.8, -9.7, -9.6, -9.6], "CCSD(T)": [-9.7, -9.6, -9.6, -9.5], "range": [0.3, 0.2, 0.1, 0.2]}, "ωB97M-V_log10_chance_per_collision": [-0.4, -0.3, -0.2, -0.2], "ωB97M-V_limited_at_300_°C_by": "the reactants' meeting, so this is only a ceiling, and the need to line up can make the real rate far lower"}, "doubts": ["Some of these results are doubtful; see the notes after them."], "notes_on_the_results": {"doubts": ["At 100 °C and 1 bar a complex's free energy in ωB97M-V is 71 kJ/mol under both the free reactants' and the products'. So once collisions have cooled it the pair can be held there, and the products may come far more slowly than this rate, which counts only free reactants."]}, "run_times": ["search over shapes, conformers and spins, with the learned potential OrbMol-v2, 4 runs (4 to 6 atoms): 13 to 25 s each on 4 vCPUs (AMD EPYC).", "ωB97X-D3(BJ) relaxations and vibrations, and single points in four functionals, in PySCF, 2 runs (6 atoms): 133 to 293 s each on 8 vCPUs (AMD EPYC).", "ωB97X-D3(BJ) relaxations and vibrations, and single points in four functionals, in PySCF, 2 runs (4 atoms): 68 to 91 s each on 4 vCPUs (AMD EPYC).", "search for a reaction's path, with the learned potential OrbMol-v2 (10 atoms): 182 s on 16 vCPUs (AMD EPYC).", "ωB97X-D3(BJ) single points along a path, in PySCF, 2 runs (10 atoms): 373 to 585 s each on 16 vCPUs (AMD EPYC).", "ωB97X-D3(BJ) relaxation of a complex, its vibrations, and single points in four functionals, in PySCF, 2 runs (10 atoms): 718 to 859 s each on 16 vCPUs (AMD EPYC).", "CCSD(T) in a triple-zeta basis, and MP2 in that and a quadruple-zeta one, in PySCF, 2 runs (6 atoms): 463 to 579 s each on 8 vCPUs (AMD EPYC).", "CCSD(T) in a triple-zeta basis, and MP2 in that and a quadruple-zeta one, in PySCF, 2 runs (4 atoms): 62 to 81 s each on 4 vCPUs (AMD EPYC)."]}